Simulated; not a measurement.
{"material": "R-3m PtCoO₂(0001) on P4/nmm LaCuOS(001)", "family": "metals on semiconductors and insulators", "design": {"substrate": "LaCuOS", "film": "PtCoO2", "fit": 1}, "method": "One abrupt interface between two stoichiometric slabs in vacuum, at 0 K, with the film strained to the substrate. Indices are on the axes of each space group's standard setting. Each crystal was relaxed beforehand in r²SCAN+rVV10 in VASP. The learned potential PET-MAD ranked its faces and endings, and with D3 chose the arrangement, and but for magnetic metals and some other magnets set the film's thinning and inner displacements and each slab's far face, which DFT holds as they are. r²SCAN+rVV10 in our DFT code (PAW, 480 eV, dipole correction) relaxed up to 6 Å on each side of the interface, and the same atoms of each slab alone, for up to three pairs of endings. The values are those of the pair with the highest work of separation less the cost of its two cuts, which is the potential's less what the bare slabs gain in DFT. Band edges are those of the unstrained bulk crystals in HSE06, plus any spin–orbit shift from r²SCAN in VASP, lined up by the atoms' potentials in each slab's middle, and followed to the interface along any field there.", "check_against_measurements": {"summary": "The barriers were compared with published measurements on 249 pairs, whatever face was measured and with a pair's two barriers related by its measured gap, and were 0.45 eV off for electrons and 0.53 for holes (root mean square), with the largest misses on wide gaps. Their differences between two substrates under one metal beat predicting none, though for electrons only narrowly without the gaps of over 5 eV, but those between two metals on one substrate didn't: they were 0.44 eV off against 0.38, though 70% of those measured at 0.2 eV or more had the right sign. The works were compared with those of 62 pairs, mostly from liquid drops on ceramics or glass and then raised by 28% (the median by which the solid metals' calculated surface energies exceed their liquids' measured surface tensions), and were 0.76 J/m² too high on average, most of all on nitrides, SiC and diamond, and their differences were worse than predicting none (1.04 against 0.54 J/m²). The dipole is unchecked. Where two metals' barriers were calculated to differ by 0.65 eV or more, the measured difference was typically a third of that, so a ranking of metals is the calculation's, and may not hold in real contacts. The 25 electron barriers that were calculated at 0.6 eV or less, with 1.5 eV or more for holes, were 0.5 eV too low on average. About a fifth of the library was added after this comparison: most of its magnets, ordered alloys and semimetals, every crystal of over 24 atoms, and those with Pr, Nd or a noble gas. Eleven electron barriers with those metals, seven of them Cr's, were then 0.77 eV off, or 0.43 without Cr on BN, which was 2.2 eV too low. Three more were stopped unfinished.", "properties": {"electron barrier": {"bar": "missed, with an error in a change of substrate of 0.63 eV, against a bar of 0.40 and 1.31 for predicting no change", "least_change_taken_as_resolved": "0.65 eV"}, "hole barrier": {"bar": "missed, with an error in a change of substrate of 0.80 eV, against a bar of 0.40 and 1.71 for predicting no change", "least_change_taken_as_resolved": "0.8 eV"}}, "failed": {"a barrier's change between two metals on one substrate": "an error of 0.44 eV, against a bar of 0.40 and 0.38 for predicting no change", "work of separation": "an error in a change of 1.04 J/m², against a bar of 0.45 and 0.54 for predicting no change"}}, "known_limit": "Against measurements of liquid metals on crystals with a gap, this method's works of separation did worse than predicting no change. They are those of ideal, clean faces, and can be many times the measured ones, above all on diamond, SiC and nitrides.", "warnings": ["Nothing tests how far the two crystals would react in time, or whether this interface could be grown. Other faces, endings or oxygen contents can give very different values."], "caution": "Some of these results are doubtful; see the notes after them.", "substrate": {"formula": "LaCuOS", "space_group": "P4/nmm", "lattice_lengths_A": [3.965, 3.965, 8.464], "face": "(001)", "cells_in_the_ending": 1, "outer_planes_before_relaxing": "Cu, S at 1.3 Å, La at 3.0 Å (the cut goes through a plane of Cu₂, and leaves it partly filled, with Cu)", "on_the_relaxed_bare_face": "each element's outermost atom lies at a depth of 0.0 Å for Cu, 0.5 Å for S, 2.5 Å for La and 3.7 Å for O", "hse06_gap_eV": 2.86, "r2scan_rvv10_gap_without_spin_orbit_coupling_eV": 1.91, "spin_orbit_coupling_included": true, "bare_ionisation_energy_eV": 5.37, "bare_electron_affinity_eV": 2.51}, "film": {"formula": "PtCoO2", "space_group": "R-3m", "lattice_lengths_A": [2.815, 2.815, 17.819], "face": "(0001)", "cells_in_the_ending": 1, "outer_planes_before_relaxing": "Pt, O at 2.0 Å, Co at 3.0 Å", "on_the_relaxed_bare_face": "each element's outermost atom lies at a depth of 0.0 Å for Pt, 2.1 Å for O and 3.1 Å for Co", "note": "The lattice lengths are the unstrained crystal's, and the bare levels the strained film's.", "bare_work_function_eV": 5.51}, "fit": "12 cells of PtCoO₂(0001) on 5 of LaCuOS(001), with [1-210] along [110], in 78.6 Å² and 216 atoms; the film is strained by −0.4% and −4.2% in the plane and +1.1% along its normal", "values": {"electron_barrier_eV": 1.77, "hole_barrier_eV": 1.09, "work_of_separation_J_per_m2": 2.64, "shortest_distance_across_A": 2.34, "interface_dipole_eV": 1.22}, "standard_errors": {}, "definitions": {"electron_barrier_eV": "The substrate's conduction edge less the Fermi level.", "hole_barrier_eV": "The Fermi level less the substrate's valence edge.", "work_of_separation_J_per_m2": "The energy to part the interface into two relaxed slabs, with the film still strained.", "shortest_distance_across_A": "The shortest distance between an atom of the substrate and one of the film.", "interface_dipole_eV": "How far joining raises the film's levels against the substrate's, from where a common vacuum level puts them."}, "search": ["the learned potential PET-MAD, with D3's dispersion, relaxed 32 placings of 2 pairs of endings, and has a work of separation of 2.62 J/m² for this one", "LaCuOS ends, before relaxing and in one cell of its face, in Cu, S at 1.3 Å, La at 3.0 Å (the cut goes through a plane of Cu₂, and leaves it partly filled, with Cu)", "PtCoO₂ ends, before relaxing and in one cell of its face, in Pt, O at 2.0 Å, Co at 3.0 Å"], "other_endings": ["in the same DFT with PtCoO₂ ending in O, Co at 1.0 Å, O at 1.9 Å, which ranks 0.92 J/m² behind: electron barrier 2.35 eV, hole barrier 0.51 eV, dipole +3.08 eV and work of separation 1.78 J/m², with a bare work function of 7.94 eV for PtCoO₂ and O–Cu nearest across (its joined cell's furthest atom, of Cu, moved 0.38 Å; less sure, for charge in r²SCAN's own bands, a rearranged bare slab and an unsettled relaxation)"], "bonding": "shortest distance across 2.34 Å (Pt–S, the film's atom first); contacts within 1.17 times their covalent radii and 0.7 Å of both atoms' shortest: Pt–S 2.5 per nm² at 2.34–2.36 Å, Pt–Cu 17.8 per nm² at 2.38–2.72 Å", "structure": {"cell_A": [[3.965, 3.965, 0.0], [-11.894, 7.929, 0.0], [0.0, 0.0, 50.4]], "symbols": "Cu S La O O La S Cu Cu S La O O La S Cu Cu S La O O La S Cu Cu S La O O La S Cu Cu S La O O La S Cu Cu S La O O La S Cu Cu S La O O La S Cu Cu S La O O La S Cu Cu S La O O La S Cu Cu S La O O La S Cu Cu S La O O La S Cu Cu S La O O La S Cu Cu S La O O La S Cu Cu S La O O La S Cu Cu S La O O La S Cu O Co O Pt O Co O Pt O Co O Pt O Co O Pt O Co O Pt O Co O Pt O Co O Pt O Co O Pt O Co O Pt O Co O Pt O Co O Pt O Co O Pt O Co O Pt O Co O Pt O Co O Pt O Co O Pt O Co O Pt O Co O Pt O Co O Pt O Co O Pt O Co O Pt O Co O Pt O Co O Pt O Co O Pt", "substrate_atoms": 120, "positions_from_the_learned_potential_A": [[-7.94, 7.92, 6.92], [-7.93, 9.9, 7.71], [-5.94, 7.93, 9.46], [-7.93, 7.93, 10.7], [-5.95, 9.91, 10.71], [-7.93, 9.91, 11.98], [-5.95, 7.93, 13.57], [-7.93, 7.93, 14.92], [-5.95, 9.91, 14.92], [-7.93, 9.91, 16.26], [-5.95, 7.93, 17.88], [-7.93, 7.93, 19.15], [-5.95, 9.91, 19.15], [-7.93, 9.91, 20.41], [-5.95, 7.93, 22.03], [-7.93, 7.93, 23.38], [-5.95, 9.91, 23.38], [-7.93, 9.91, 24.73], [-5.98, 7.92, 26.35], [-7.93, 7.94, 27.71], [-5.95, 9.92, 27.64], [-7.9, 9.97, 28.9], [-5.61, 7.98, 31.06], [-7.78, 7.82, 31.33], [-3.97, 3.95, 6.92], [-3.96, 5.94, 7.71], [-1.98, 3.97, 9.46], [-3.96, 3.96, 10.7], [-1.98, 5.95, 10.71], [-3.96, 5.95, 11.98], [-1.98, 3.96, 13.57], [-3.96, 3.96, 14.92], [-1.98, 5.95, 14.92], [-3.96, 5.95, 16.26], [-1.98, 3.96, 17.88], [-3.96, 3.96, 19.15], [-1.98, 5.95, 19.15], [-3.96, 5.95, 20.41], [-1.98, 3.96, 22.03], [-3.96, 3.96, 23.38], [-1.98, 5.95, 23.38], [-3.96, 5.95, 24.73], [-1.97, 3.95, 26.28], [-3.96, 3.96, 27.49], [-2.0, 5.93, 27.52], [-3.94, 5.89, 28.84], [-2.02, 4.01, 30.48], [-1.8, 6.12, 31.46], [-3.97, 7.92, 6.92], [-7.93, 5.94, 7.71], [-5.94, 3.97, 9.46], [-3.96, 7.93, 10.7], [-5.95, 5.95, 10.71], [-7.93, 5.95, 11.98], [-5.95, 3.96, 13.57], [-3.96, 7.93, 14.92], [-5.95, 5.95, 14.92], [-7.93, 5.95, 16.26], [-5.95, 3.96, 17.88], [-3.96, 7.93, 19.15], [-5.95, 5.95, 19.15], [-7.93, 5.95, 20.41], [-5.95, 3.96, 22.03], [-3.96, 7.93, 23.38], [-5.95, 5.95, 23.38], [-7.93, 5.95, 24.73], [-2.01, 7.93, 26.32], [-4.02, 7.91, 27.56], [-5.98, 5.95, 27.61], [-7.94, 5.88, 28.86], [-1.99, 7.9, 30.18], [-6.07, 5.73, 31.43], [-7.94, 11.88, 6.92], [0.0, 1.97, 7.71], [-9.91, 7.93, 9.46], [-11.89, 7.93, 10.7], [-9.91, 9.91, 10.71], [0.0, 1.98, 11.98], [-9.91, 7.93, 13.57], [0.0, 0.0, 14.92], [1.98, 1.98, 14.92], [0.0, 1.98, 16.26], [-9.91, 7.93, 17.88], [0.0, 0.0, 19.15], [1.98, 1.98, 19.15], [0.0, 1.98, 20.41], [-9.91, 7.93, 22.03], [0.0, 0.0, 23.38], [1.98, 1.98, 23.38], [0.0, 1.98, 24.73], [-9.89, 7.96, 26.4], [-11.84, 7.97, 27.65], [-9.88, 9.93, 27.69], [-0.02, 2.06, 28.94], [-9.95, 7.74, 31.07], [-9.46, 10.04, 31.51], [-0.01, 3.95, 6.92], [0.0, 5.94, 7.71], [1.98, 3.97, 9.46], [0.0, 3.96, 10.7], [-1.98, 1.98, 10.71], [0.0, 5.95, 11.98], [1.98, 3.96, 13.57], [0.0, 3.96, 14.92], [-1.98, 1.98, 14.92], [0.0, 5.95, 16.26], [1.98, 3.96, 17.88], [0.0, 3.96, 19.15], [-1.98, 1.98, 19.15], [0.0, 5.95, 20.41], [1.98, 3.96, 22.03], [0.0, 3.96, 23.38], [-1.98, 1.98, 23.38], [0.0, 5.95, 24.73], [2.02, 3.97, 26.38], [0.02, 3.95, 27.55], [-1.95, 1.99, 27.59], [-0.02, 5.96, 28.78], [2.03, 4.05, 30.46], [-2.72, 1.99, 31.52], [-0.31, 1.28, 43.48], [3.21, 3.72, 42.58], [-9.14, 10.12, 41.55], [-9.14, 10.11, 39.58], [-9.12, 10.1, 37.57], [-0.34, 1.31, 36.61], [3.17, 3.76, 35.6], [3.12, 3.75, 33.5], [1.68, 3.27, 43.48], [1.23, 1.73, 42.58], [-11.12, 8.14, 41.55], [-11.12, 8.13, 39.58], [-11.1, 8.11, 37.57], [1.65, 3.29, 36.6], [1.17, 1.77, 35.65], [1.14, 1.8, 33.58], [-9.56, 8.55, 43.48], [-10.01, 7.02, 42.58], [-6.5, 9.46, 41.55], [-6.5, 9.45, 39.58], [-6.49, 9.45, 37.56], [-9.58, 8.57, 36.57], [-10.05, 7.05, 35.52], [-10.05, 7.14, 33.4], [-4.93, 9.87, 43.48], [-5.38, 8.34, 42.58], [-5.84, 6.81, 41.55], [-5.84, 6.81, 39.58], [-5.83, 6.81, 37.57], [-4.97, 9.91, 36.55], [-5.41, 8.39, 35.52], [-5.42, 8.35, 33.4], [-7.57, 10.53, 43.48], [-8.02, 9.0, 42.58], [-8.48, 7.48, 41.55], [-8.48, 7.47, 39.58], [-8.47, 7.46, 37.56], [-7.6, 10.56, 36.56], [-8.05, 9.04, 35.61], [-8.07, 9.09, 33.51], [-6.91, 7.89, 43.48], [-7.36, 6.36, 42.58], [-3.85, 8.8, 41.55], [-3.85, 8.79, 39.58], [-3.86, 8.8, 37.56], [-6.94, 7.92, 36.56], [-7.41, 6.4, 35.6], [-7.4, 6.39, 33.49], [-6.25, 5.25, 43.48], [-2.74, 7.68, 42.58], [-3.19, 6.15, 41.55], [-3.19, 6.15, 39.58], [-3.2, 6.16, 37.58], [-6.29, 5.28, 36.57], [-2.78, 7.72, 35.58], [-2.71, 7.71, 33.43], [-4.27, 7.23, 43.48], [-4.72, 5.7, 42.58], [-5.18, 4.17, 41.55], [-5.18, 4.16, 39.58], [-5.19, 4.17, 37.58], [-4.31, 7.27, 36.56], [-4.75, 5.73, 35.63], [-4.72, 5.71, 33.53], [-3.61, 4.59, 43.48], [-4.06, 3.05, 42.58], [-0.55, 5.49, 41.55], [-0.55, 5.49, 39.58], [-0.56, 5.49, 37.58], [-3.65, 4.62, 36.61], [-4.1, 3.11, 35.63], [-4.08, 3.06, 33.42], [1.02, 5.91, 43.48], [0.57, 4.38, 42.58], [0.11, 2.85, 41.55], [0.11, 2.84, 39.58], [0.12, 2.84, 37.59], [0.97, 5.94, 36.6], [0.51, 4.39, 35.63], [0.54, 4.47, 33.53], [-1.63, 6.57, 43.48], [-2.08, 5.04, 42.58], [-2.53, 3.51, 41.55], [-2.53, 3.5, 39.58], [-2.54, 3.5, 37.59], [-1.67, 6.61, 36.58], [-2.12, 5.05, 35.64], [-2.11, 5.05, 33.59], [-0.97, 3.93, 43.48], [-1.42, 2.39, 42.58], [2.09, 4.83, 41.55], [2.09, 4.82, 39.58], [2.09, 4.82, 37.59], [-1.0, 3.95, 36.62], [-1.44, 2.43, 35.66], [-1.44, 2.46, 33.58]], "relaxed_positions_A": [[-7.94, 7.92, 6.92], [-7.93, 9.9, 7.71], [-5.94, 7.93, 9.46], [-7.93, 7.93, 10.7], [-5.95, 9.91, 10.71], [-7.93, 9.91, 11.98], [-5.95, 7.93, 13.57], [-7.93, 7.93, 14.92], [-5.95, 9.91, 14.92], [-7.93, 9.91, 16.26], [-5.95, 7.93, 17.88], [-7.93, 7.93, 19.15], [-5.95, 9.91, 19.15], [-7.93, 9.91, 20.41], [-5.95, 7.93, 22.03], [-7.93, 7.93, 23.38], [-5.95, 9.91, 23.38], [-7.93, 9.91, 24.73], [-5.98, 7.92, 26.35], [-7.93, 7.94, 27.72], [-5.95, 9.92, 27.65], [-7.9, 9.97, 28.91], [-5.59, 7.9, 31.12], [-7.76, 7.81, 31.36], [-3.97, 3.95, 6.92], [-3.96, 5.94, 7.71], [-1.98, 3.97, 9.46], [-3.96, 3.96, 10.7], [-1.98, 5.95, 10.71], [-3.96, 5.95, 11.98], [-1.98, 3.96, 13.57], [-3.96, 3.96, 14.92], [-1.98, 5.95, 14.92], [-3.96, 5.95, 16.26], [-1.98, 3.96, 17.88], [-3.96, 3.96, 19.15], [-1.98, 5.95, 19.15], [-3.96, 5.95, 20.41], [-1.98, 3.96, 22.03], [-3.96, 3.96, 23.38], [-1.98, 5.95, 23.38], [-3.96, 5.95, 24.73], [-1.97, 3.95, 26.28], [-3.96, 3.96, 27.48], [-2.0, 5.93, 27.52], [-3.94, 5.88, 28.86], [-2.02, 4.02, 30.49], [-1.74, 6.12, 31.48], [-3.97, 7.92, 6.92], [-7.93, 5.94, 7.71], [-5.94, 3.97, 9.46], [-3.96, 7.93, 10.7], [-5.95, 5.95, 10.71], [-7.93, 5.95, 11.98], [-5.95, 3.96, 13.57], [-3.96, 7.93, 14.92], [-5.95, 5.95, 14.92], [-7.93, 5.95, 16.26], [-5.95, 3.96, 17.88], [-3.96, 7.93, 19.15], [-5.95, 5.95, 19.15], [-7.93, 5.95, 20.41], [-5.95, 3.96, 22.03], [-3.96, 7.93, 23.38], [-5.95, 5.95, 23.38], [-7.93, 5.95, 24.73], [-2.01, 7.93, 26.31], [-4.02, 7.91, 27.57], [-5.98, 5.95, 27.61], [-7.93, 5.87, 28.87], [-1.96, 7.89, 30.14], [-6.16, 5.63, 31.51], [-7.94, 11.88, 6.92], [0.0, 1.97, 7.71], [-9.91, 7.93, 9.46], [-11.89, 7.93, 10.7], [-9.91, 9.91, 10.71], [0.0, 1.98, 11.98], [-9.91, 7.93, 13.57], [0.0, 0.0, 14.92], [1.98, 1.98, 14.92], [0.0, 1.98, 16.26], [-9.91, 7.93, 17.88], [0.0, 0.0, 19.15], [1.98, 1.98, 19.15], [0.0, 1.98, 20.41], [-9.91, 7.93, 22.03], [0.0, 0.0, 23.38], [1.98, 1.98, 23.38], [0.0, 1.98, 24.73], [-9.9, 7.96, 26.4], [-11.84, 7.97, 27.68], [-9.89, 9.92, 27.71], [-0.03, 2.07, 28.98], [-9.95, 7.76, 31.12], [-9.41, 10.05, 31.56], [-0.01, 3.95, 6.92], [0.0, 5.94, 7.71], [1.98, 3.97, 9.46], [0.0, 3.96, 10.7], [-1.98, 1.98, 10.71], [0.0, 5.95, 11.98], [1.98, 3.96, 13.57], [0.0, 3.96, 14.92], [-1.98, 1.98, 14.92], [0.0, 5.95, 16.26], [1.98, 3.96, 17.88], [0.0, 3.96, 19.15], [-1.98, 1.98, 19.15], [0.0, 5.95, 20.41], [1.98, 3.96, 22.03], [0.0, 3.96, 23.38], [-1.98, 1.98, 23.38], [0.0, 5.95, 24.73], [2.02, 3.97, 26.38], [0.02, 3.95, 27.57], [-1.95, 1.99, 27.61], [-0.02, 5.96, 28.78], [2.01, 4.03, 30.46], [-2.71, 1.98, 31.53], [-0.3, 1.29, 43.51], [3.21, 3.73, 42.61], [-9.14, 10.13, 41.58], [-9.14, 10.12, 39.61], [-9.12, 10.11, 37.6], [-0.34, 1.31, 36.62], [3.17, 3.77, 35.61], [3.12, 3.73, 33.5], [1.68, 3.28, 43.51], [1.23, 1.74, 42.61], [-11.12, 8.15, 41.58], [-11.12, 8.14, 39.61], [-11.11, 8.12, 37.6], [1.64, 3.3, 36.61], [1.18, 1.77, 35.65], [1.1, 1.81, 33.57], [-9.55, 8.56, 43.51], [-10.0, 7.03, 42.61], [-6.49, 9.47, 41.58], [-6.5, 9.46, 39.61], [-6.49, 9.46, 37.59], [-9.58, 8.58, 36.59], [-10.05, 7.06, 35.54], [-10.04, 7.17, 33.41], [-4.93, 9.88, 43.51], [-5.38, 8.35, 42.61], [-5.83, 6.82, 41.58], [-5.83, 6.82, 39.61], [-5.83, 6.81, 37.59], [-4.97, 9.91, 36.57], [-5.42, 8.39, 35.54], [-5.43, 8.32, 33.41], [-7.57, 10.54, 43.51], [-8.02, 9.01, 42.61], [-8.48, 7.49, 41.58], [-8.48, 7.48, 39.61], [-8.47, 7.46, 37.59], [-7.6, 10.56, 36.58], [-8.06, 9.03, 35.62], [-8.05, 9.12, 33.5], [-6.91, 7.9, 43.51], [-7.36, 6.37, 42.61], [-3.85, 8.81, 41.58], [-3.85, 8.8, 39.61], [-3.86, 8.8, 37.59], [-6.95, 7.93, 36.59], [-7.41, 6.4, 35.62], [-7.43, 6.38, 33.49], [-6.25, 5.26, 43.51], [-2.74, 7.69, 42.61], [-3.19, 6.16, 41.58], [-3.19, 6.16, 39.61], [-3.2, 6.17, 37.6], [-6.29, 5.29, 36.59], [-2.78, 7.72, 35.59], [-2.71, 7.74, 33.43], [-4.27, 7.24, 43.51], [-4.72, 5.71, 42.61], [-5.17, 4.18, 41.58], [-5.17, 4.17, 39.61], [-5.19, 4.17, 37.6], [-4.31, 7.27, 36.58], [-4.75, 5.74, 35.63], [-4.69, 5.72, 33.51], [-3.61, 4.6, 43.51], [-4.06, 3.06, 42.61], [-0.55, 5.5, 41.58], [-0.55, 5.5, 39.61], [-0.55, 5.5, 37.61], [-3.65, 4.62, 36.62], [-4.1, 3.12, 35.63], [-4.08, 3.06, 33.4], [1.02, 5.92, 43.51], [0.57, 4.39, 42.61], [0.11, 2.86, 41.58], [0.11, 2.85, 39.61], [0.12, 2.84, 37.62], [0.97, 5.95, 36.61], [0.52, 4.39, 35.63], [0.56, 4.49, 33.51], [-1.63, 6.58, 43.51], [-2.08, 5.05, 42.61], [-2.53, 3.52, 41.58], [-2.53, 3.51, 39.61], [-2.54, 3.51, 37.61], [-1.67, 6.62, 36.6], [-2.13, 5.05, 35.65], [-2.09, 5.05, 33.58], [-0.96, 3.94, 43.51], [-1.41, 2.4, 42.61], [2.1, 4.84, 41.58], [2.09, 4.83, 39.61], [2.09, 4.83, 37.61], [-1.0, 3.96, 36.63], [-1.44, 2.44, 35.66], [-1.43, 2.47, 33.58]], "largest_force_eV_per_A": 0.065}, "notes_on_the_results": {"warnings": ["LaCuOS's bare levels, and so the dipole, are those of its partly filled plane, and may be far from a real surface's. So may the line-up, where the crystals hardly bond.", "The joined cell has rearranged, moving an atom of Cu in LaCuOS by 2.9 Å, and another search could end elsewhere.", "Alone, the slab of LaCuOS has rearranged, moving an atom of Cu by 2.9 Å, much as in the joined cell. Its bare levels are that slab's, and the work is measured against it."]}, "run_times": ["structure search with the learned potential PET-MAD and D3 (216 atoms): 662 s on 16 vCPUs (AMD EPYC).", "r²SCAN+rVV10 potentials and edges of a bulk crystal in our DFT code (8 atoms): 4 s on 16 vCPUs (AMD EPYC).", "HSE06 band edges of a bulk crystal in our DFT code (8 atoms): 9 s on 16 vCPUs (AMD EPYC).", "r²SCAN+rVV10 relaxation of a slab in our DFT code, 7 runs (96 to 216 atoms): 259 to 4,684 s each on 16 vCPUs (Intel Xeon).", "r²SCAN+rVV10 single point of a slab in our DFT code, 5 runs (96 to 216 atoms): 130 to 1,571 s each on 16 vCPUs (Intel Xeon)."]}